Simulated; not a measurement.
{"property": "binding of a point defect to a dislocation", "host": "Cu", "host_structure": "fcc", "dislocation": "1/2⟨110⟩ edge dislocation", "burgers_vector": "1/2⟨110⟩, 2.52 Å long", "line": "⟨112⟩", "glide_plane": "{111}", "defect": "interstitial S", "series": ["Interstitials at the 1/2⟨110⟩ edge dislocation in Cu, by defect", "Interstitial S at the dislocations of Cu, by dislocation", "Interstitial S at the 1/2⟨110⟩ edge dislocation in fcc elements, by host"], "definition": "The defect's energy in the perfect crystal less that at its best place found at the core, each over the same cell without it, so that a positive value means attraction. The defect is defined by the atoms added and removed, and may take any shape.", "cell": "A periodic cell of 744 atoms, 8.7 Å long along the line, has two straight dislocations of opposite sign. Each lies 22 Å from the nearest other, and the cell was strained to cancel its mean normal stresses across the line, which leaves shear stresses of up to 0.7 GPa. Like dislocations repeat every 39 Å on a glide plane, which makes a split or spread core narrower than a lone one. One dislocation takes the defect.", "method": "Plane-wave PAW DFT in our DFT code, at 0 K, with no vibrations or spin–orbit coupling. Every run has a cutoff of 330 eV (the middle of its fade, and below the program's default for many elements), with our DFT code's larger frozen core for Cu, and Gaussian smearing of 0.25 eV. PBEsol relaxed the structures, at its own lattice. The values in r²SCAN and RPBE are single points on those, scaled to each one's own volume. Each supercell's energy follows our DFT code's search for lower electronic states, magnetic ones included. The reference is a perfect supercell of 288 atoms with the same length along the line. Forces are under 0.02 eV/Å, with the atoms over 10 Å across the line from the defect held, on a 1×1×2 k-mesh that is shifted by a quarter step. Half-shifted meshes of 2×2×7 and 3×3×7 in the two cells, run from the same moments with no new search, change PBEsol's binding by +0.01 eV, which is added to each method's value. They also decide between places within 0.08 eV.", "search": "At the core the learned potential PET-MAD made 72 relaxations, from unlike hollows and other places and from random leaps. DFT relaxed 4 structures: the lowest of those. The perfect crystal was searched likewise, with 3 in DFT.", "known_errors": "This kind of calculation narrowly missed its check against measurements. r²SCAN gave 9 of 13 bindings within a factor of 1.5 (median error 18%), while H in Al, N in Fe, O in Ta and Ag in Al were 36 to 70% too weak. Differences between like cases had 13 of 16 signs right, but a median error of 53%, where 50% was allowed. That covers only the hosts Al, Fe, Ni, Cu, Ag, Ta and W. In a test with embedded-atom potentials, this cell bound a vacancy 16% more strongly in Al and 26% more strongly in Cu than a cell over twice as wide. In 5 DFT repeats, a line at least half as long again changed the binding by 0.015 eV (3%) on average. In 11 random cases, a search twice as wide and from another seed changed none by over 0.03 eV (3%). On nine bindings in Al, Cu, Mo and W, eight of them in smaller cells, r²SCAN in VASP differed by 0.012 eV (2%) on average, and by at most 0.035 eV (9%). On 27 in Al, Nb and Ta it differed by 0.029 eV (4%) on average, and most for Fe, whose moments differed too: by 0.12 eV (14%) in Ta, and by 0.23 eV in Nb, where our DFT code found no binding. In 58 tests of r²SCAN, PBEsol and RPBE on small cells, these settings gave forces within 0.5% of those at 600 eV with the default cores.", "binding_energy_eV": {"PBEsol": 1.56, "r²SCAN": 1.56, "RPBE": 1.29}, "agreement": "All find attraction. They span 0.27 eV, or 18% of their mean size.", "by_place": {"about": "PBEsol's binding at each unlike place that it relaxed, on the relaxations' mesh, plus the finer meshes' change of the best place's binding. So the other rows can be 0.1 eV off.", "columns": ["x from the core's middle (Å)", "y", "the clean site's volume (% over the crystal's)", "nearest atoms", "binding (eV)"], "rows": [[0.0, 1.0, 3.1, "8 Cu at 2.15–2.58 Å", 1.56], [-3.8, 1.6, 4.6, "7 Cu at 2.12–2.59 Å", 1.46], [-3.0, 1.2, 3.8, "5 Cu at 2.11–2.24 Å", 1.41], [-4.1, 1.0, 2.6, "7 Cu at 2.10–2.48 Å", 1.38]]}, "structures_in_PBEsol": {"about": "Of the main states. Atoms are given in Å from the guest, with z along the line, and at the core y normal to {111}. The crystal's nearest neighbours are 2.52 Å apart. An interstitial's clean site is the six nearest atoms of the clean cell. A Löwdin charge depends on its basis, and suits only a comparison of the two places.", "clean_core": {"atoms_unlike_the_crystal's_by_common_neighbour_analysis_in_4.36_ang_of_line": {"bcc": 2, "hcp": 10, "other": 8}}, "at_the_core": {"ang_from_the_core's_middle": 1.0, "side": "away from the extra half-plane (stretched)", "clean_site's_Voronoi_volume_percent_over_the_crystal's": 3.1, "nearest_atoms": "8 Cu at 2.15–2.58 Å", "host_atoms_that_moved_over_0.3_bonds": 2, "Lowdin_charge_e": -0.66, "moment_added_to_the_cell_muB": 0.0, "atoms": ["S 0.00 0.00 0.00", "Cu -2.10 0.25 -0.39", "Cu 2.10 0.24 -0.39", "Cu -0.01 -2.00 0.95", "Cu 0.01 2.25 0.43", "Cu 0.01 0.24 2.28", "Cu 0.03 0.30 -2.33", "Cu 1.20 -1.87 -1.30", "Cu -1.20 -1.86 -1.31", "Cu 2.39 -1.88 0.94", "Cu -2.41 -1.88 0.94", "Cu -1.45 2.25 -1.81", "Cu 1.47 2.26 -1.80", "Cu -2.83 0.28 2.05", "Cu 2.86 0.27 2.03", "Cu -2.78 2.35 0.48", "Cu 2.81 2.35 0.47", "Cu -1.37 2.27 2.63", "Cu 1.40 2.26 2.63"]}, "in_the_perfect_crystal": {"nearest_atoms": "6 Cu at 2.07–2.26 Å", "host_atoms_that_moved_over_0.3_bonds": 0, "Lowdin_charge_e": -0.62, "moment_added_to_the_cell_muB": 0.0, "atoms": ["S 0.00 0.00 0.00", "Cu -1.42 1.34 -0.67", "Cu 0.40 -1.47 -1.45", "Cu -1.12 -1.37 1.18", "Cu 1.80 1.05 -0.51", "Cu 0.34 1.02 1.88", "Cu 1.63 -1.20 1.01", "Cu -2.24 -1.12 -1.18", "Cu 0.26 0.92 -2.63", "Cu -2.27 0.94 1.70", "Cu 0.27 3.03 0.23", "Cu 0.29 -3.28 0.28", "Cu 2.87 -1.16 -1.23", "Cu 0.29 -1.15 3.20", "Cu 2.86 0.95 1.74", "Cu -1.01 -1.16 -3.40", "Cu -2.33 0.91 -2.78"]}}, "run_times": ["PBEsol relaxation of the host alone in the dipole's cell, with a search for lower electronic states, in our DFT code (744 atoms): 177 s on one H200.", "a search of a defect's sites and shapes, with the learned potential PET-MAD, 2 runs (288 to 744 atoms): 420 to 487 s each on 16 vCPUs (AMD EPYC, Intel Xeon).", "PBEsol relaxation of the defect in the dipole's cell, with a search for lower electronic states, in our DFT code, 3 runs (745 atoms): 166 to 167 s each on one H200.", "PBEsol relaxation of the defect in the dipole's cell, with a search for lower electronic states, in our DFT code (745 atoms): 181 s on one H100.", "PBEsol relaxation of the host after the guest has left, in the dipole's cell, with a search for lower electronic states, in our DFT code (744 atoms): 176 s on one H200.", "PBEsol single point of the host alone in the dipole's cell, on a finer mesh, in our DFT code (744 atoms): 81 s on one H200.", "PBEsol single point of the defect in the dipole's cell, on a finer mesh, in our DFT code (745 atoms): 83 s on one H200.", "r²SCAN single point of the defect in the dipole's cell, with a search for lower electronic states, in our DFT code (745 atoms): 253 s on one H200.", "r²SCAN single point of the host alone in the dipole's cell, with a search for lower electronic states, in our DFT code (744 atoms): 252 s on one H200.", "RPBE single point of the defect in the dipole's cell, with a search for lower electronic states, in our DFT code (745 atoms): 155 s on one H200.", "RPBE single point of the host alone in the dipole's cell, with a search for lower electronic states, in our DFT code (744 atoms): 149 s on one H200.", "PBEsol relaxation of the host alone in the perfect supercell, with a search for lower electronic states, in our DFT code (288 atoms): 675 s on 16 vCPUs (AMD EPYC).", "PBEsol relaxation of the defect in the perfect supercell, with a search for lower electronic states, in our DFT code, 3 runs (289 atoms): 735 to 772 s each on 16 vCPUs (AMD EPYC).", "PBEsol single point of the host alone in the perfect supercell, on a finer mesh, in our DFT code (288 atoms): 26 s on one H200.", "PBEsol single point of the defect in the perfect supercell, on a finer mesh, in our DFT code (289 atoms): 26 s on one H200.", "r²SCAN single point of the defect in the perfect supercell, with a search for lower electronic states, in our DFT code (289 atoms): 1,203 s on 16 vCPUs (AMD EPYC).", "r²SCAN single point of the host alone in the perfect supercell, with a search for lower electronic states, in our DFT code (288 atoms): 1,146 s on 16 vCPUs (AMD EPYC).", "RPBE single point of the defect in the perfect supercell, with a search for lower electronic states, in our DFT code (289 atoms): 776 s on 16 vCPUs (AMD EPYC).", "RPBE single point of the host alone in the perfect supercell, with a search for lower electronic states, in our DFT code (288 atoms): 707 s on 16 vCPUs (AMD EPYC)."]}